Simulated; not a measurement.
{"material": "Pm-3m NdHg(100) on Pnma Sb₂S₃(100)", "family": "metals on semiconductors and insulators", "design": {"substrate": "Sb2S3", "film": "NdHg", "fit": 1}, "method": "One abrupt interface between two stoichiometric slabs in vacuum, at 0 K, with the film strained to the substrate. Indices are on the axes of each space group's standard setting. Each crystal was relaxed beforehand in r²SCAN+rVV10 in VASP. The learned potential PET-MAD ranked its faces and endings, and with D3 chose the arrangement, and but for magnetic metals and some other magnets set the film's thinning and inner displacements and each slab's far face, which DFT holds as they are. r²SCAN+rVV10 in our DFT code (PAW, 480 eV, dipole correction) relaxed up to 6 Å on each side of the interface, and the same atoms of each slab alone, for up to three pairs of endings. The values are those of the pair with the highest work of separation less the cost of its two cuts, which is the potential's less what the bare slabs gain in DFT. Band edges are those of the unstrained bulk crystals in HSE06, plus any spin–orbit shift from r²SCAN in VASP, lined up by the atoms' potentials in each slab's middle, and followed to the interface along any field there.", "check_against_measurements": {"summary": "The barriers were compared with published measurements on 249 pairs, whatever face was measured and with a pair's two barriers related by its measured gap, and were 0.45 eV off for electrons and 0.53 for holes (root mean square), with the largest misses on wide gaps. Their differences between two substrates under one metal beat predicting none, though for electrons only narrowly without the gaps of over 5 eV, but those between two metals on one substrate didn't: they were 0.44 eV off against 0.38, though 70% of those measured at 0.2 eV or more had the right sign. The works were compared with those of 62 pairs, mostly from liquid drops on ceramics or glass and then raised by 28% (the median by which the solid metals' calculated surface energies exceed their liquids' measured surface tensions), and were 0.76 J/m² too high on average, most of all on nitrides, SiC and diamond, and their differences were worse than predicting none (1.04 against 0.54 J/m²). The dipole is unchecked. Where two metals' barriers were calculated to differ by 0.65 eV or more, the measured difference was typically a third of that, so a ranking of metals is the calculation's, and may not hold in real contacts. The 25 electron barriers that were calculated at 0.6 eV or less, with 1.5 eV or more for holes, were 0.5 eV too low on average. About a fifth of the library was added after this comparison: most of its magnets, ordered alloys and semimetals, every crystal of over 24 atoms, and those with Pr, Nd or a noble gas. Eleven electron barriers with those metals, seven of them Cr's, were then 0.77 eV off, or 0.43 without Cr on BN, which was 2.2 eV too low. Three more were stopped unfinished.", "properties": {"electron barrier": {"bar": "missed, with an error in a change of substrate of 0.63 eV, against a bar of 0.40 and 1.31 for predicting no change", "least_change_taken_as_resolved": "0.65 eV"}, "hole barrier": {"bar": "missed, with an error in a change of substrate of 0.80 eV, against a bar of 0.40 and 1.71 for predicting no change", "least_change_taken_as_resolved": "0.8 eV"}}, "failed": {"a barrier's change between two metals on one substrate": "an error of 0.44 eV, against a bar of 0.40 and 0.38 for predicting no change", "work of separation": "an error in a change of 1.04 J/m², against a bar of 0.45 and 0.54 for predicting no change"}}, "known_limit": "Against measurements of liquid metals on crystals with a gap, this method's works of separation did worse than predicting no change. They are those of ideal, clean faces, and can be many times the measured ones, above all on diamond, SiC and nitrides.", "warnings": ["The 4f electrons of Nd are held in the core, as for a trivalent atom, by pslibrary's PAW files with an added f projector that was set by agreement with VASP.", "Nothing tests how far the two crystals would react in time, or whether this interface could be grown. Other faces, endings or oxygen contents can give very different values."], "caution": "Some of these results are doubtful; see the notes after them.", "substrate": {"formula": "Sb2S3", "space_group": "Pnma", "lattice_lengths_A": [11.443, 3.839, 11.22], "face": "(100)", "cells_in_the_ending": 1, "outer_planes_before_relaxing": "S, SbS at 0.8 Å, SbS at 1.9 Å, SbS at 2.8 Å", "on_the_relaxed_bare_face": "each element's outermost atom lies at a depth of 0.0 Å for S and 0.7 Å for Sb", "hse06_gap_eV": 1.78, "r2scan_rvv10_gap_without_spin_orbit_coupling_eV": 1.47, "spin_orbit_coupling_included": true, "bare_ionisation_energy_eV": 5.78, "bare_electron_affinity_eV": 4.0}, "film": {"formula": "NdHg", "space_group": "Pm-3m", "lattice_lengths_A": [3.8, 3.8, 3.8], "face": "(100)", "cells_in_the_ending": 1, "outer_planes_before_relaxing": "Nd, Hg at 1.9 Å", "on_the_relaxed_bare_face": "each element's outermost atom lies at a depth of 0.0 Å for Nd and 1.6 Å for Hg", "note": "The lattice lengths are the unstrained crystal's, and the bare levels the strained film's.", "bare_work_function_eV": 3.23}, "fit": "3 cells of NdHg(100) on 1 of Sb₂S₃(100), with [010] along [010], in 43.1 Å² and 64 atoms; the film is strained by +1.0% and −1.6% in the plane and +0.5% along its normal", "values": {"electron_barrier_eV": 0.59, "hole_barrier_eV": 1.19, "work_of_separation_J_per_m2": 3.16, "shortest_distance_across_A": 2.79, "interface_dipole_eV": -1.36}, "standard_errors": {}, "definitions": {"electron_barrier_eV": "The substrate's conduction edge less the Fermi level.", "hole_barrier_eV": "The Fermi level less the substrate's valence edge.", "work_of_separation_J_per_m2": "The energy to part the interface into two relaxed slabs, with the film still strained.", "shortest_distance_across_A": "The shortest distance between an atom of the substrate and one of the film.", "interface_dipole_eV": "How far joining raises the film's levels against the substrate's, from where a common vacuum level puts them."}, "search": ["the learned potential PET-MAD, with D3's dispersion, relaxed 32 placings of 2 pairs of endings, and has a work of separation of 3.36 J/m² for this one", "Sb₂S₃ ends, before relaxing and in one cell of its face, in S, SbS at 0.8 Å, SbS at 1.9 Å, SbS at 2.8 Å", "NdHg ends, before relaxing and in one cell of its face, in Nd, Hg at 1.9 Å", "the potential has no spin, and was given La in place of Nd"], "other_endings": [], "bonding": "shortest distance across 2.79 Å (Nd–S, the film's atom first); contacts within 1.17 times their covalent radii and 0.7 Å of both atoms' shortest: Nd–S 23.2 per nm² at 2.79–2.88 Å, Nd–Sb 13.9 per nm² at 3.21–3.45 Å", "structure": {"cell_A": [[3.839, 0.0, 0.0], [0.0, 11.22, 0.0], [0.0, 0.0, 51.2]], "symbols": "S Sb S S Sb Sb S S Sb S S Sb S S Sb Sb S S Sb S S Sb S S Sb Sb S S Sb S S Sb S S Sb Sb S S Sb S Hg Nd Hg Nd Hg Nd Hg Nd Hg Nd Hg Nd Hg Nd Hg Nd Hg Nd Hg Nd Hg Nd Hg Nd", "substrate_atoms": 40, "positions_from_the_learned_potential_A": [[0.95, 2.08, 6.56], [2.87, 0.43, 7.25], [2.87, 4.95, 7.3], [0.96, 9.77, 8.37], [0.95, 3.83, 8.49], [2.87, 7.6, 9.24], [2.87, 1.31, 9.52], [0.95, 6.25, 10.27], [0.95, 10.8, 10.61], [2.87, 9.02, 11.29], [0.96, 3.47, 12.29], [2.88, 5.22, 12.94], [2.88, 0.68, 13.21], [0.96, 6.98, 14.06], [0.96, 1.95, 14.31], [2.88, 9.27, 14.96], [2.88, 4.24, 15.21], [0.96, 10.54, 16.06], [0.96, 6.0, 16.33], [2.88, 7.75, 16.98], [0.96, 2.14, 18.01], [2.88, 0.39, 18.66], [2.88, 4.93, 18.93], [0.96, 9.85, 19.78], [0.96, 3.66, 20.03], [2.88, 7.56, 20.68], [2.88, 1.37, 20.93], [0.96, 6.29, 21.78], [0.96, 10.83, 22.05], [2.88, 9.08, 22.7], [0.96, 3.72, 24.11], [2.87, 6.04, 24.56], [2.89, 0.7, 24.88], [0.96, 7.42, 25.39], [0.97, 2.15, 25.81], [2.87, 10.06, 26.71], [2.88, 4.99, 27.19], [2.88, 2.31, 29.65], [2.88, 7.16, 28.41], [2.88, 9.76, 30.25], [2.87, 1.97, 44.64], [0.95, 3.84, 42.79], [2.87, 1.98, 40.79], [0.94, 3.85, 38.76], [2.86, 1.98, 36.85], [0.95, 3.84, 34.62], [2.86, 2.06, 32.65], [0.96, 4.38, 29.26], [2.87, 9.45, 44.64], [0.95, 0.1, 42.79], [2.87, 9.46, 40.79], [0.94, 0.11, 38.76], [2.86, 9.46, 36.85], [0.94, 0.33, 34.74], [2.86, 9.45, 33.27], [0.96, 0.26, 29.07], [2.87, 5.71, 44.64], [0.95, 7.58, 42.79], [2.87, 5.72, 40.79], [0.94, 7.59, 38.76], [2.86, 5.72, 36.85], [0.94, 7.44, 34.85], [2.87, 5.57, 32.58], [0.95, 7.83, 31.05]], "relaxed_positions_A": [[0.95, 2.08, 6.56], [2.87, 0.43, 7.25], [2.87, 4.95, 7.3], [0.96, 9.77, 8.37], [0.95, 3.83, 8.49], [2.87, 7.6, 9.24], [2.87, 1.31, 9.52], [0.95, 6.25, 10.27], [0.95, 10.8, 10.61], [2.87, 9.02, 11.29], [0.96, 3.47, 12.29], [2.88, 5.22, 12.94], [2.88, 0.68, 13.21], [0.96, 6.98, 14.06], [0.96, 1.95, 14.31], [2.88, 9.27, 14.96], [2.88, 4.24, 15.21], [0.96, 10.54, 16.06], [0.96, 6.0, 16.33], [2.88, 7.75, 16.98], [0.96, 2.14, 18.01], [2.88, 0.39, 18.66], [2.88, 4.93, 18.93], [0.96, 9.85, 19.78], [0.96, 3.66, 20.03], [2.88, 7.56, 20.68], [2.88, 1.37, 20.93], [0.96, 6.29, 21.78], [0.96, 10.83, 22.05], [2.88, 9.08, 22.7], [0.96, 3.7, 24.08], [2.87, 5.97, 24.7], [2.88, 0.68, 24.99], [0.95, 7.39, 25.51], [0.96, 2.23, 25.86], [2.87, 10.13, 26.87], [2.87, 4.84, 27.22], [2.87, 2.36, 29.6], [2.87, 7.08, 28.37], [2.87, 9.75, 30.22], [2.88, 1.91, 44.23], [0.95, 3.79, 42.38], [2.88, 1.93, 40.38], [0.95, 3.79, 38.34], [2.87, 1.92, 36.43], [0.95, 3.88, 34.25], [2.87, 2.0, 32.46], [0.95, 4.38, 29.32], [2.88, 9.39, 44.23], [0.95, 0.05, 42.38], [2.88, 9.41, 40.38], [0.95, 0.05, 38.34], [2.87, 9.4, 36.43], [0.95, 0.27, 34.49], [2.87, 9.41, 33.04], [0.95, 0.33, 29.26], [2.88, 5.65, 44.23], [0.95, 7.53, 42.38], [2.88, 5.67, 40.38], [0.95, 7.53, 38.34], [2.87, 5.66, 36.43], [0.95, 7.44, 34.57], [2.87, 5.58, 32.38], [0.95, 7.82, 30.84]], "largest_force_eV_per_A": 0.068}, "notes_on_the_results": {"warnings": ["The joined cell has rearranged, moving an atom of S in Sb₂S₃ by 4.2 Å and an atom of Nd in NdHg by 1.5 Å, and another search could end elsewhere.", "The crystals have begun to react or mix, and the values include that. These atoms have lost at least half of their shortest bonds to their own crystal, and are bonded to the other: 2 Sb of Sb₂S₃ (from S to Nd) and 2 S of Sb₂S₃ (from Sb to Nd)."]}, "run_times": ["structure search with the learned potential PET-MAD and D3 (64 atoms): 238 s on 16 vCPUs (AMD EPYC).", "r²SCAN+rVV10 potentials and edges of a bulk crystal in our DFT code (20 atoms): 6 s on 16 vCPUs (AMD EPYC).", "HSE06 band edges of a bulk crystal in our DFT code (20 atoms): 18 s on 16 vCPUs (AMD EPYC).", "r²SCAN+rVV10 relaxation of a slab in our DFT code, 2 runs (40 to 64 atoms): 45 to 156 s each on 16 vCPUs (AMD EPYC, Intel Xeon).", "r²SCAN+rVV10 single point of a slab in our DFT code, 2 runs (40 to 64 atoms): 34 to 229 s each on 16 vCPUs (AMD EPYC).", "r²SCAN+rVV10 relaxation of a slab in our DFT code (24 atoms): 140 s on 16 vCPUs (AMD EPYC).", "r²SCAN+rVV10 single point of a slab in our DFT code (24 atoms): 165 s on 16 vCPUs (AMD EPYC)."]}